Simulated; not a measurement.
{"series": "Paramagnetic Sr on a cation's site, where that cation's formal charge and the defect's charge add to +5, with S = 3/2", "what_changes": "the host or the site, and with them perhaps the atom that holds the spin", "about": "These values are gathered from the members' own records, and the series may have further members that aren't given here. A pair of members is compared in the methods that have both. The methods disagree on it if two put it in opposite orders, each by more than any stated margin, and it's otherwise too close to tell if one is within that margin. Signs are counted likewise. A percentage is null where the mean size is within the margin. Agreement between methods doesn't show that they're right.", "quantities": [{"quantity": "the isotropic hyperfine coupling of ⁸⁷Sr, in MHz", "methods_and_checks": ["These are calculated by DFT in VASP, in HSE06, a dielectric-dependent PBE0, r²SCAN and PBEsol, all at HSE06's static structure, with no spin–orbit coupling. Even in the hybrids, a small isotropic part can be off by tens of per cent or more for that reason, as each record's tests on radicals show. Each cell has one k-point. For the same spin density a coupling goes as 1/S. Against measured couplings, HSE06's median error in size was 7% for nuclei other than transition-metal guests' own, which passed our check, and 39% for those, which missed it: d³ and d⁵ ions were too small, and the d⁷ and d⁸ ions of Co, Ni and Cu too large."], "members": [{"member": "Sr_Al(+2) in wurtzite AlN", "note": "another state is close. In PBEsol this coupling differs between the one k-point and a mesh by 68% of the larger.", "HSE06": -37.2, "DD-PBE0": -36.6, "PBEsol": -1.8}, {"member": "Sr_Ga(+2) in β-Ga₂O₃", "note": "on site 2 of Ga's 2 kinds (6 O at a mean 2.00 Å in the crystal); another state is close; perhaps not the lowest state", "HSE06": -3.24, "DD-PBE0": -3.47, "r²SCAN": -3.63, "PBEsol": -1.01}]}, {"quantity": "the net spin in the space that is nearer to the guest than to any other atom, in electrons", "methods_and_checks": ["These are calculated by DFT in VASP, in HSE06, a dielectric-dependent PBE0, r²SCAN and PBEsol, all at HSE06's static structure, with no spin–orbit coupling. Even in the hybrids, a small isotropic part can be off by tens of per cent or more for that reason, as each record's tests on radicals show. Each cell has one k-point. For the same spin density a coupling goes as 1/S. Against measured couplings, HSE06's median error in size was 7% for nuclei other than transition-metal guests' own, which passed our check, and 39% for those, which missed it: d³ and d⁵ ions were too small, and the d⁷ and d⁸ ions of Co, Ni and Cu too large."], "members": [{"member": "Sr_Al(+2) in wurtzite AlN", "note": "another state is close", "HSE06": 0.15, "DD-PBE0": 0.15, "r²SCAN": 0.146, "PBEsol": 0.145}, {"member": "Sr_Ga(+2) in β-Ga₂O₃", "note": "on site 2 of Ga's 2 kinds (6 O at a mean 2.00 Å in the crystal); another state is close; perhaps not the lowest state", "HSE06": 0.018, "DD-PBE0": 0.018, "r²SCAN": 0.017, "PBEsol": 0.019}], "agreement": {"margin": 0.02, "all methods": {"on_each_member's_sign": {"agree": 1, "disagree": 0, "too_close_to_tell": 1}, "on_each_pair's_order": {"agree": 1, "disagree": 0}}, "DD-PBE0 against HSE06": {"on_each_member's_sign": {"agree": 1, "disagree": 0, "too_close_to_tell": 1}, "on_each_pair's_order": {"agree": 1, "disagree": 0}, "mean_difference": 0.0, "mean_absolute_difference_as_percent_of_the_mean_size": 0.0, "mean_absolute_difference_in_changes_between_members_as_percent_of_their_mean_size": 0.0}, "r²SCAN against HSE06": {"on_each_member's_sign": {"agree": 1, "disagree": 0, "too_close_to_tell": 1}, "on_each_pair's_order": {"agree": 1, "disagree": 0}, "mean_difference": -0.0025, "mean_absolute_difference_as_percent_of_the_mean_size": 3.0, "mean_absolute_difference_in_changes_between_members_as_percent_of_their_mean_size": 2.3}, "PBEsol against HSE06": {"on_each_member's_sign": {"agree": 1, "disagree": 0, "too_close_to_tell": 1}, "on_each_pair's_order": {"agree": 1, "disagree": 0}, "mean_difference": -0.002, "mean_absolute_difference_as_percent_of_the_mean_size": 3.6, "mean_absolute_difference_in_changes_between_members_as_percent_of_their_mean_size": 4.5}}}]}